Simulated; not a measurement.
{"formula": "Pd6ScO8", "space_group": "Fm-3m", "property": "orbital make-up of the electronic states", "method": {"name": "r²SCAN, with Löwdin's projections of the states", "program": "our DFT code", "known_error": "In our tests on 61 crystals, our DFT code and VASP agreed within 0.05 eV on a centre and 1 point on a share nine times in ten, but another choice of orbitals often changes a share by 10 to 60% of itself, and typically moves a centre by 0.1 eV, or by 0.3 for an early metal's d and 0.7 for a metal's p."}, "notes": ["Our DFT code projects the states on free atoms' orbitals, made orthogonal by Löwdin's method, and our own script averages over energy, so counts and shares are approximate.", "A shell's centre is the mean energy of the middle 80% of its filled states, over all its element's atoms, and its marks are the means around their 10% and 90% points. Its count includes its share of the bonds, so a formally empty shell has one too.", "What a shell has below the lowest energy that is counted, as in the 2s bands of N, O and F, is left out, so its count can be short.", "Energies are from the Fermi level, and states are counted down to −12 eV. A shell may have gaps between its marks, so its centre is a mean and needn't be a level. Weight in a distant band can pull a mark far out, and the centre too.", "Densities of states are of both spins, and are converged to about 5%, except beside narrow peaks and in dips. Those at the Fermi level are averaged over about 0.1 eV, so beside a steep edge they take in its tail.", "The rest of the states lies in shells that aren't named, such as most elements' outer s, or in no orbital, as between the atoms. Most metals' empty p shells aren't projected on, so their neighbours' counts and shares take in part of that weight.", "The d shell of Sc is wide enough to take in part of the neighbours' states, so its weight in the filled states and at the Fermi level can be too high."], "values": {"filled_shells": {"Pd 4d": {"electrons_per_atom": 8.5, "centre_eV": -2.13, "lower_mark_eV": -5.9, "upper_mark_eV": -0.4}, "Sc 3d": {"electrons_per_atom": 1.1, "centre_eV": -4.08, "lower_mark_eV": -6.5, "upper_mark_eV": -0.9}, "O 2p": {"electrons_per_atom": 4.9, "centre_eV": -4.24, "lower_mark_eV": -6.5, "upper_mark_eV": -0.7}}, "states_at_the_fermi_level_per_eV_per_atom": 0.54, "mean_states_per_eV_per_atom_in_ranges_from_the_fermi_level": {"−1.5 to 0 eV": 1.34, "−0.3 to 0 eV": 1.29, "0 to 0.3 eV": 0.23, "0 to 1.5 eV": 0.045}, "shares_at_the_fermi_level_percent": {"Pd 4d": 68, "O 2p": 21, "Sc 3d": 1, "the rest": 9}, "states_at_the_fermi_level_per_eV_per_atom_of_its_element": {"Pd 4d": 0.91, "Sc 3d": 0.091, "O 2p": 0.21}}, "structure": {"cell": {"a": 9.475}, "sites": [["Pd", "24d", 0, 0.25, 0.25], ["Sc", "4a", 0, 0, 0], ["O", "32f", 0.1363, 0.1363, 0.1363]], "relaxed_in": "r²SCAN", "starting_structure": "a guess, made by putting other elements into another crystal's structure, and relaxing or resizing it with learned potentials"}, "ground_state": {"method": "r²SCAN", "program": "our DFT code", "energy_above_hull_meV_per_atom": 20, "magnetic_order": "none"}, "notes_on_the_results": {"notes": ["Within 1.5 eV of the Fermi level the density of states, per eV and atom and averaged over about 0.1 eV, is highest (1.90) at −0.90 eV. It stays above half of that from −1.38 to −0.08 eV. Unaveraged, it is under 0.002, as in a gap or a very light band, from about +0.28 to +1.68 eV.", "The remaining notes are on the crystal's structure and ground state.", "The ground state's Fermi level lies about 0.2 eV below a gap of about 1.5 eV, with 1 hole between them for every 15 atoms."]}, "run_times": {"this_property": ["Our DFT code, r²SCAN single point with density of states (15 atoms, 7×7×7 k-mesh, 12×12×12 k-mesh for the density of states): 11 s on 16 vCPUs (AMD EPYC)."]}}